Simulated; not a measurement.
{"reaction": "IrCl3 + CH3CH(CH3)OH → Ir(CH3CH(CH3)O)Cl2 + HCl", "what": "Protolysis in the gas: the CH3CH(CH3)O of CH3CH(CH3)OH takes the place of Cl on Ir, and that leaves with its H.", "abbreviations": {"CH3CH(CH3)O": "isopropoxide"}, "about": "One reaction of two uncharged molecules in the gas. The first is a precursor for atomic layer or chemical vapour deposition, a fragment of one or the product of its earlier exchanges, and the other a co-reactant, etchant, by-product or radical that it may meet. Such reactions run where doses overlap, and are only analogues of those on a surface. The reaction was listed by rule, so the same pair may react faster in another way, and its molecules may never have been made. Each is taken as a monomer, though some, such as BH3 and many of Al's, dimerise. Formulas show which atoms are joined, and no multiple bonds.", "method": {"program": "PySCF 2.15.1, in Gaussian basis sets with density fitting. Elements beyond Kr have scalar-relativistic core potentials, and lighter ones no relativity.", "search": "The learned potential OrbMol-v2 searched each molecule's shapes, conformers and spins. It sought the path from random guesses with the bonds half made, and by drawing the free molecules together, and followed each saddle down on both sides. Isomers of one complex are taken to interconvert freely.", "structures": "The lowest few forms of each molecule and the lowest path's saddles were relaxed in ωB97X-D3(BJ), in def2-TZVP with def2-SVP on C and H. So were that path's intermediates, and the reactants' complex and the deepest one where the potential binds them by over 34 kJ/mol, in one whole spin. That functional also gave the harmonic vibrations (by finite differences), the dipoles, the Mayer bond orders and the Hirshfeld charges, whose free atoms are spherical, spin-restricted Hartree–Fock ones.", "energies": "Single points on those structures in def2-TZVPD, with no counterpoise correction. ωB97M-V is the main method, and each molecule has the spin that is lowest in it. Open shells are unrestricted, and so is a singlet saddle, pair's complex or molecule with a partly filled d shell, where ωB97X-D3(BJ) finds that lower. Those states were tested for stability only in that functional, from which the others start. The d⁰ molecules of Cr, Ru and Os were tested too, unless a doubt says otherwise, but are taken as open shells only where all four functionals prefer that by 8 kJ/mol or more, since exact exchange favours it. Other singlet molecules are restricted and untested. r²SCAN has no exact exchange, and usually puts barriers too low. Spin–orbit coupling is left out, but for the levels of free O, OH and halogen atoms, which are from separate first-order PBE0 runs in our DFT code.", "CCSD(T)": "On restricted Hartree–Fock orbitals with a frozen core, in def2-TZVPP, plus MP2's change on going to def2-QZVPP. It isn't extrapolated to a complete basis. Transition metals' outer s and p shells, and the d shells of Ga to Br and In to I, are correlated in these valence bases with no counterpoise correction, which overbinds their saddles and complexes (by up to 26 kJ/mol, or 39%, in a few tests in MP2).", "thermal_terms": "Ideal gases at 1 bar, of rigid rotors with unscaled harmonic vibrations, each in one conformer. The entropy of modes under about 100 cm⁻¹ is damped by Grimme's formula. All the methods share these terms.", "rates": "Transition-state theory from the free reactants over each saddle, with Eckart's tunnelling. That is in series with their meeting, as hard spheres 5 Å across, and with the products' parting, by detailed balance with such a meeting (or for a single product, with its falling apart at kT/h). They're forward rates, in the limit of high pressure, with any complex in a steady state. An error of 10 kJ/mol changes one eightfold at 300 °C. The shared entropies' error can be tenfold too, and isn't in the spread."}, "known_errors": ["Against measurements on small molecules, ωB97M-V missed three of our five marks. Its reaction enthalpies are off by 7 kJ/mol on average (8%) in 27 cases with no transition metal, which passed, and by 20 (24%) in 14 with one, which missed. Its 16 rates of abstraction are off threefold on average, which passed. Its 12 other rates are off twentyfold, and their changes between like cases by 106%, which missed. The worst are its only two of transition metals: Ti(NMe2)4 with NH3 is ten million times too slow, for no known reason, and Fe(CO)4 with H2, which changes spin, 20,000 times too fast. Its 20 activation energies are off by 7 kJ/mol (42%), which missed. In that order CCSD(T), which lacks that Ti case, is off by 6%, 16%, elevenfold, eightfold and 21%. Four more cases have no calculated rate. Nearly all the rates are of silanes and germanes, and none is of Mo, W, Ru, Rh or Ir, nor of an exchange between centres, a silylation, an addition to an oxo or a transfer of O.", "In 47 random cases with a rate, most of them small, a separate search from other random starts gave one over ten times higher in 1 (2%), by 300,000 times, and over ten times lower in 2.", "DFT refines only the potential's lowest saddle for a stage, unless that fails. "], "molecules": {"IrCl3": {"spin": "triplet", "other_spins_over_it_kJ_mol": {"singlet": {"ωB97M-V": 14.1, "PW6B95-D3(BJ)": 18.3, "PBE0-D3(BJ)": 24.4, "r²SCAN-D4": 32.8}}, "reacting_bonds": ["Ir–Cl 2.18 Å, order 1.14"], "charges_e": ["Ir +0.28"], "dipole_D": 1.08, "symmetry_number": 2}, "CH3CH(CH3)OH": {"spin": "singlet", "reacting_bonds": ["H–O 0.96 Å, order 0.98"], "dipole_D": 1.7, "symmetry_number": 1}, "Ir(CH3CH(CH3)O)Cl2": {"spin": "singlet", "other_spins_over_it_kJ_mol": {"triplet": {"ωB97M-V": 16.6, "PW6B95-D3(BJ)": 14.9, "PBE0-D3(BJ)": 11.1, "r²SCAN-D4": 7.8}}, "reacting_bonds": ["Ir–O 1.80 Å, order 1.17"], "charges_e": ["Ir +0.28"], "dipole_D": 3.75, "symmetry_number": 1}, "HCl": {"spin": "singlet", "reacting_bonds": ["H–Cl 1.28 Å, order 0.99"], "dipole_D": 1.26, "symmetry_number": 1}}, "reaction_enthalpy_at_298_K_kJ_mol": {"ωB97M-V": 7.7, "PW6B95-D3(BJ)": 13.9, "PBE0-D3(BJ)": 18.9, "r²SCAN-D4": 16.4, "CCSD(T)": -2.8, "range": "21.7 kJ/mol, 182% of their mean size", "signs": "differ"}, "of_which_zero_point_kJ_mol": -9.6, "reaction_entropy_at_298_K_J_mol_K": -47.1, "ωB97M-V_reaction_free_energy_at_1_bar_kJ_mol": {"100 °C": 25.9, "200 °C": 31.4, "300 °C": 37.0, "400 °C": 42.5}, "paths": [{"whole_spin": "singlet", "tries": 80, "path": "The lowest found. A lower one may exist.", "stages": [{"no_barrier": "On the potential the free products can fall together into the reactants' complex with no barrier. ωB97X-D3(BJ) single points at 21 places on that approach, from +4 to -97 kJ/mol over those molecules in their lowest spins, show none over 4 kJ/mol, though one between two of them wouldn't show, and that functional and basis tend to bind more than ωB97M-V does."}]}, {"whole_spin": "triplet", "tries": 80, "path": "The lowest found. A lower one may exist.", "stages": [{"no_barrier": "On the potential the free products can fall together into the reactants' complex with no barrier. ωB97X-D3(BJ) single points at 20 places on that approach, from +16 to -157 kJ/mol over those molecules in their lowest spins, show none over 4 kJ/mol, though one between two of them wouldn't show, and that functional and basis tend to bind more than ωB97M-V does."}], "lowest_complexes_found": [{"what": "the reactants' complex", "enthalpy_over_the_free_reactants_at_298_K_kJ_mol": {"ωB97M-V": -144.3, "PBE0-D3(BJ)": -130.7, "r²SCAN-D4": -128.7, "range": "15.6 kJ/mol, 12% of their mean size", "signs": "agree"}, "entropy_at_298_K_J_mol_K": -177.1, "parting": ["Ir–Cl 2.26 Å, order 0.91", "H–O 0.97 Å, order 0.92"], "forming": ["Ir–O 2.07 Å, order 0.43", "H–Cl 2.49 Å, order 0.06"], "charge_on_the_first_reactants_atoms_e": -0.29, "spin_on_them": 1.95}]}], "rates": {"whole_spin": "singlet", "no_saddle": "The methods enter only by the reaction's free energy, so their agreement says nothing of the rate's error.", "°C": [100, 200, 300, 400], "log10_rate_constant_cm3_per_molecule_and_s": {"ωB97M-V": [-13.0, -12.8, -12.7, -12.6], "PW6B95-D3(BJ)": [-13.9, -13.5, -13.3, -13.1], "PBE0-D3(BJ)": [-14.6, -14.1, -13.7, -13.5], "r²SCAN-D4": [-14.3, -13.8, -13.5, -13.3], "CCSD(T)": [-11.6, -11.7, -11.7, -11.8], "range": [3.0, 2.4, 2.0, 1.7]}, "ωB97M-V_log10_chance_per_collision": [-3.5, -3.4, -3.3, -3.2], "ωB97M-V_limited_at_300_°C_by": "the products' parting, so this is only a ceiling, and the need to line up can make the real rate far lower"}, "doubts": ["An open 5d shell has strong spin–orbit coupling, which is left out, and can move these energies by tens of kJ/mol.", "Some of these results are doubtful; see the notes after them."], "notes_on_the_results": {"doubts": ["A complex didn't converge in PW6B95-D3(BJ).", "The rate is the singlet path's, which the reactants in their lowest spins can reach only by a change of spin. That crossing wasn't calculated, and can make it far slower.", "At 100 °C and 1 bar a complex's free energy in ωB97M-V is 77 kJ/mol under both the free reactants' and the products'. So once collisions have cooled it the pair can be held there, and the products may come far more slowly than this rate, which counts only free reactants."]}, "run_times": ["search over shapes, conformers and spins, with the learned potential OrbMol-v2, 4 runs (2 to 14 atoms): 10 to 110 s each on 4 vCPUs (AMD EPYC, Intel Xeon).", "ωB97X-D3(BJ) relaxations and vibrations, and single points in four functionals, in PySCF, 2 runs (4 to 14 atoms): 2,136 to 3,347 s each on 16 vCPUs (AMD EPYC, Intel Xeon).", "ωB97X-D3(BJ) relaxations and vibrations, and single points in four functionals, in PySCF, 2 runs (2 to 12 atoms): 8 to 201 s each on 4 vCPUs (AMD EPYC).", "search for a reaction's path, with the learned potential OrbMol-v2, 2 runs (16 atoms): 315 to 397 s each on 16 vCPUs (AMD EPYC, Intel Xeon).", "ωB97X-D3(BJ) single points along a path, in PySCF, 2 runs (16 atoms): 1,757 to 2,426 s each on 8 vCPUs (AMD EPYC).", "ωB97X-D3(BJ) relaxation of a complex, its vibrations, and single points in four functionals, in PySCF (16 atoms): 7,279 s on 8 vCPUs (AMD EPYC).", "CCSD(T) in a triple-zeta basis, and MP2 in that and a quadruple-zeta one, in PySCF, 2 runs (4 to 12 atoms): 253 to 628 s each on 8 vCPUs (AMD EPYC, Intel Xeon).", "CCSD(T) in a triple-zeta basis, and MP2 in that and a quadruple-zeta one, in PySCF (14 atoms): 2,447 s on 16 vCPUs (AMD EPYC).", "CCSD(T) in a triple-zeta basis, and MP2 in that and a quadruple-zeta one, in PySCF (2 atoms): 4 s on 4 vCPUs (AMD EPYC)."]}